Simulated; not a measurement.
{"formula": "Gd7YO12", "space_group": "I2_12_12_1", "property": "effective masses", "method": {"name": "r²SCAN without spin–orbit coupling or phonons, as the bare bands' conductivity masses, averaged over each edge's carriers at 300 K", "program": "The DFT code and BoltzTraP2 26.3.1", "known_error": "We have no test on magnets or on bands as narrow as its holes', whose masses depend strongly on the functional, and whose real carriers often hop as small polarons."}, "notes": ["A carrier's mass is the harmonic mean over directions.", "The distance to the next band is the least at one k-point, among the states within 0.1 eV of the edge.", "A density-of-states mass is that of one band with both spins which would hold as many carriers.", "Spin–orbit coupling on its heavy atoms can change the masses markedly.", "The moments are held in their order, which a real crystal may have lost at 300 K. Another order, even of nearly the same energy, can halve or double a heavy mass.", "Coordinates of k are in the reciprocal axes of the conventional cell.", "The remaining notes are on the crystal's structure and ground state.", "The gap in r²SCAN is typically 20 to 30% too narrow, by our tests.", "r²SCAN can choose the wrong magnetic order, or give one to a crystal that really has none."], "caution": "The crystal's structure or ground state is in some doubt; see the notes after the results.", "structure": {"cell": {"a": 10.778, "b": 10.773, "c": 10.782}, "sites": [["Gd", "4a", 0.2183, 0, 0.25], ["Gd", "4a", 0.7194, 0, 0.25], ["Gd", "4b", 0.25, 0.7814, 0], ["Gd", "4c", 0, 0.25, 0.2177], ["Gd", "4c", 0, 0.25, 0.7192], ["Gd", "8d", 0.0003, 0.0013, 0.9992], ["Y", "4b", 0.25, 0.2821, 0], ["O", "8d", 0.0988, 0.1401, 0.3707], ["O", "8d", 0.1013, 0.3574, 0.8716], ["O", "8d", 0.1293, 0.0992, 0.6412], ["O", "8d", 0.1298, 0.4003, 0.1392], ["O", "8d", 0.1407, 0.3711, 0.5994], ["O", "8d", 0.1423, 0.131, 0.098]], "relaxed_in": "r²SCAN", "starting_structure": "a guess, made by putting other elements into another crystal's structure, and relaxing or resizing it with learned potentials"}, "values": {"electron_mass_mₑ": 0.64, "electron_masses_by_direction_mₑ": {"along c": 0.64, "along b": 0.64, "along a": 0.65}, "electron_density_of_states_mass_mₑ": 0.39, "effective_density_of_conduction_states_at_300_K_per_cm3": 6.1e+18, "conduction_bottom_at": "Γ", "distance_to_the_next_conduction_band_of_its_spin_eV": 0.44, "distance_to_the_conduction_bottom_of_the_other_spin_eV": 0.19, "hole_mass_mₑ": 8.4, "hole_masses_by_direction_mₑ": {"along a": 6.1, "along c": 7.3, "along b": 18}, "hole_density_of_states_mass_mₑ": 4.8, "effective_density_of_valence_states_at_300_K_per_cm3": 2.6e+20, "valence_top_at": "zone-boundary point k = (0, 0, 1)", "distance_to_the_next_valence_band_of_its_spin_eV": 0.0, "distance_to_the_valence_top_of_the_other_spin_eV": 0.11}, "ground_state": {"method": "r²SCAN", "program": "dft", "energy_above_hull_meV_per_atom": 1, "magnetic_order": "ferrimagnetic", "kind_of_order_is_decided_in_this_method": false}, "notes_on_the_results": {"notes": ["The remaining notes are on the crystal's structure and ground state.", "The magnetic order is undecided, since the lowest states are too close to rank with confidence."]}, "run_times": {"this_property": ["r²SCAN single point with band energies, 7 runs (40 atoms, 72 k-points, spin-polarised): from 92 s (bands at 24 k-points) to 6.2 min (bands at 147 k-points) on 16 vCPUs (AMD EPYC), summing to 36 min.", "BoltzTraP2, band interpolation and Boltzmann transport (40 atoms, 30 bands, 295 irreducible k-points): 7 s on 4 vCPUs (AMD EPYC).", "Together these used 9.5 vCPU-hours."]}}